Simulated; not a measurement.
{"series": "Diffusion of Au along interfaces of Cu (fcc)", "what_changes": "the liner or cap", "about": "These values are gathered from the members' own records, and the series may have further members that aren't given here. A pair of members is compared in the methods that have both. The methods disagree on it if two put it in opposite orders, each by more than any stated margin, and it's otherwise too close to tell if one is within that margin. Signs are counted likewise. A percentage is null where the mean size is within the margin. Agreement between methods doesn't show that they're right.", "quantities": [{"quantity": "activation energy in the easiest direction, in eV", "methods_and_checks": ["r²SCAN forms and saddles in the DFT code, from a learned potential's search, with the other methods as single points on those structures, scaled to their own lattices. They're at 0 K, with one defect in a small periodic cell. Each activation energy counts from the lowest state in its own cell, so an interface that binds the mover can have a higher one than the crystal and still carry more. H, B, C, N and O were made to travel only as interstitials. Guests weren't tried inside the liner or cap. This sort missed its lab check, of activation energies along wires' interfaces. Differences between liners or caps were off by 0.39 eV, or 128% of their measured size. Real liners and caps are often amorphous, and ours are crystals."], "members": [{"member": "coincidence interface of Cu(111) with N-terminated TiN(111)", "r²SCAN": 1.4, "PBEsol": 1.71, "RPBE": 1.03}, {"member": "coincidence interface of Cu(111) with N-terminated WC-type TaN(0001)", "r²SCAN": 1.79, "PBEsol": 1.86, "RPBE": 1.54}, {"member": "coincidence interface of Cu(111) with Ru(0001)", "note": "This cell has three times the area of our usual one for this interface, in which a defect can join its own image, so other movers' values in that one aren't strictly comparable.", "r²SCAN": 1.59, "PBEsol": 1.69, "RPBE": 1.44}, {"member": "coincidence interface of Cu(111) with Si-terminated 3C-SiC(111)", "r²SCAN": 1.81, "PBEsol": 1.94, "RPBE": 1.57}, {"member": "coincidence interface of Cu(111) with Ta-terminated WC-type TaN(0001)", "r²SCAN": 0.99, "PBEsol": 1.1, "RPBE": 0.87}, {"member": "coincidence interface of Cu(111) with Ti-terminated TiN(111)", "note": "For Au as an interstitial, or on a site beside an interstitial Cu atom, at the interface: in this narrow cell its displaced atoms can form a row that closes on its own image, which is no lone defect. Such forms were set aside, with the hops whose proposed paths pass them, though one such form lies 2.30 eV lower in r²SCAN, at the relaxations' settings. ", "r²SCAN": 1.32, "PBEsol": 1.46, "RPBE": 1.21}, {"member": "coincidence interface of Cu(111) with bcc Ta(110)", "note": "For Au in place of Cu, with one Cu vacancy, at the interface: in this narrow cell it can travel through its periodic image, by a closed row of displaced atoms or by leaving a part of itself behind, which is no lone defect's route. Such forms, and the hops whose proposed paths do so, were set aside. ", "r²SCAN": 1.77, "PBEsol": 1.85, "RPBE": 1.53}, {"member": "coincidence interface of Cu(111) with β-Si3N4(0001)", "r²SCAN": 1.62, "PBEsol": 1.71, "RPBE": 1.49}], "agreement": {"margin": 0.05, "all methods": {"on_each_member's_sign": {"agree": 8, "disagree": 0}, "on_each_pair's_order": {"agree": 19, "disagree": 1, "too_close_to_tell": 8}}, "PBEsol against r²SCAN": {"on_each_member's_sign": {"agree": 8, "disagree": 0}, "on_each_pair's_order": {"agree": 22, "disagree": 0, "too_close_to_tell": 6}, "mean_difference": 0.129, "mean_absolute_difference_as_percent_of_the_mean_size": 8.4, "mean_absolute_difference_in_changes_between_members_as_percent_of_their_mean_size": 22.9}, "RPBE against r²SCAN": {"on_each_member's_sign": {"agree": 8, "disagree": 0}, "on_each_pair's_order": {"agree": 21, "disagree": 1, "too_close_to_tell": 6}, "mean_difference": -0.201, "mean_absolute_difference_as_percent_of_the_mean_size": 13.1, "mean_absolute_difference_in_changes_between_members_as_percent_of_their_mean_size": 31.3}}}, {"quantity": "segregation energy of the lowest state, in eV (negative where it's bound)", "methods_and_checks": ["r²SCAN forms and saddles in the DFT code, from a learned potential's search, with the other methods as single points on those structures, scaled to their own lattices. They're at 0 K, with one defect in a small periodic cell. Each activation energy counts from the lowest state in its own cell, so an interface that binds the mover can have a higher one than the crystal and still carry more. H, B, C, N and O were made to travel only as interstitials. Guests weren't tried inside the liner or cap. This sort missed its lab check, of activation energies along wires' interfaces. Differences between liners or caps were off by 0.39 eV, or 128% of their measured size. Real liners and caps are often amorphous, and ours are crystals."], "members": [{"member": "coincidence interface of Cu(111) with N-terminated TiN(111)", "r²SCAN": 0.01, "PBEsol": -0.03, "RPBE": -0.05}, {"member": "coincidence interface of Cu(111) with N-terminated WC-type TaN(0001)", "r²SCAN": -0.02, "PBEsol": -0.04, "RPBE": -0.06}, {"member": "coincidence interface of Cu(111) with Ru(0001)", "note": "This cell has three times the area of our usual one for this interface, in which a defect can join its own image, so other movers' values in that one aren't strictly comparable.", "r²SCAN": -0.03, "PBEsol": -0.03, "RPBE": -0.08}, {"member": "coincidence interface of Cu(111) with Si-terminated 3C-SiC(111)", "r²SCAN": -0.4, "PBEsol": -0.33, "RPBE": -0.4}, {"member": "coincidence interface of Cu(111) with Ta-terminated WC-type TaN(0001)", "r²SCAN": -0.03, "PBEsol": -0.07, "RPBE": -0.11}, {"member": "coincidence interface of Cu(111) with Ti-terminated TiN(111)", "note": "For Au as an interstitial, or on a site beside an interstitial Cu atom, at the interface: in this narrow cell its displaced atoms can form a row that closes on its own image, which is no lone defect. Such forms were set aside, with the hops whose proposed paths pass them, though one such form lies 2.30 eV lower in r²SCAN, at the relaxations' settings. ", "r²SCAN": -0.22, "PBEsol": -0.25, "RPBE": -0.26}, {"member": "coincidence interface of Cu(111) with bcc Ta(110)", "note": "For Au in place of Cu, with one Cu vacancy, at the interface: in this narrow cell it can travel through its periodic image, by a closed row of displaced atoms or by leaving a part of itself behind, which is no lone defect's route. Such forms, and the hops whose proposed paths do so, were set aside. ", "r²SCAN": -0.38, "PBEsol": -0.4, "RPBE": -0.38}, {"member": "coincidence interface of Cu(111) with β-Si3N4(0001)", "r²SCAN": -0.24, "PBEsol": -0.21, "RPBE": -0.21}], "agreement": {"margin": 0.05, "all methods": {"on_each_member's_sign": {"agree": 4, "disagree": 0, "too_close_to_tell": 4}, "on_each_pair's_order": {"agree": 20, "disagree": 0, "too_close_to_tell": 8}}, "PBEsol against r²SCAN": {"on_each_member's_sign": {"agree": 4, "disagree": 0, "too_close_to_tell": 4}, "on_each_pair's_order": {"agree": 20, "disagree": 0, "too_close_to_tell": 8}, "mean_difference": -0.00625, "mean_absolute_difference_as_percent_of_the_mean_size": 18.8, "mean_absolute_difference_in_changes_between_members_as_percent_of_their_mean_size": 22.0}, "RPBE against r²SCAN": {"on_each_member's_sign": {"agree": 4, "disagree": 0, "too_close_to_tell": 4}, "on_each_pair's_order": {"agree": 20, "disagree": 0, "too_close_to_tell": 8}, "mean_difference": -0.03, "mean_absolute_difference_as_percent_of_the_mean_size": 22.6, "mean_absolute_difference_in_changes_between_members_as_percent_of_their_mean_size": 22.2}}}, {"quantity": "activation energy in the easiest direction less the perfect crystal's, in eV", "methods_and_checks": ["r²SCAN forms and saddles in the DFT code, from a learned potential's search, with the other methods as single points on those structures, scaled to their own lattices. They're at 0 K, with one defect in a small periodic cell. Each activation energy counts from the lowest state in its own cell, so an interface that binds the mover can have a higher one than the crystal and still carry more. H, B, C, N and O were made to travel only as interstitials. Guests weren't tried inside the liner or cap. This sort missed its lab check, of activation energies along wires' interfaces. Differences between liners or caps were off by 0.39 eV, or 128% of their measured size. Real liners and caps are often amorphous, and ours are crystals."], "members": [{"member": "coincidence interface of Cu(111) with N-terminated TiN(111)", "r²SCAN": -0.4, "PBEsol": -0.22, "RPBE": -0.54}, {"member": "coincidence interface of Cu(111) with N-terminated WC-type TaN(0001)", "r²SCAN": 0.0, "PBEsol": -0.07, "RPBE": -0.03}, {"member": "coincidence interface of Cu(111) with Ru(0001)", "note": "This cell has three times the area of our usual one for this interface, in which a defect can join its own image, so other movers' values in that one aren't strictly comparable.", "r²SCAN": -0.21, "PBEsol": -0.24, "RPBE": -0.13}, {"member": "coincidence interface of Cu(111) with Si-terminated 3C-SiC(111)", "r²SCAN": 0.02, "PBEsol": 0.01, "RPBE": 0.0}, {"member": "coincidence interface of Cu(111) with Ta-terminated WC-type TaN(0001)", "r²SCAN": -0.8, "PBEsol": -0.83, "RPBE": -0.7}, {"member": "coincidence interface of Cu(111) with Ti-terminated TiN(111)", "note": "For Au as an interstitial, or on a site beside an interstitial Cu atom, at the interface: in this narrow cell its displaced atoms can form a row that closes on its own image, which is no lone defect. Such forms were set aside, with the hops whose proposed paths pass them, though one such form lies 2.30 eV lower in r²SCAN, at the relaxations' settings. ", "r²SCAN": -0.48, "PBEsol": -0.47, "RPBE": -0.36}, {"member": "coincidence interface of Cu(111) with bcc Ta(110)", "note": "For Au in place of Cu, with one Cu vacancy, at the interface: in this narrow cell it can travel through its periodic image, by a closed row of displaced atoms or by leaving a part of itself behind, which is no lone defect's route. Such forms, and the hops whose proposed paths do so, were set aside. ", "r²SCAN": -0.03, "PBEsol": -0.08, "RPBE": -0.03}, {"member": "coincidence interface of Cu(111) with β-Si3N4(0001)", "r²SCAN": -0.18, "PBEsol": -0.23, "RPBE": -0.07}], "agreement": {"margin": 0.05, "all methods": {"on_each_member's_sign": {"agree": 5, "disagree": 0, "too_close_to_tell": 3}, "on_each_pair's_order": {"agree": 19, "disagree": 1, "too_close_to_tell": 8}}, "PBEsol against r²SCAN": {"on_each_member's_sign": {"agree": 5, "disagree": 0, "too_close_to_tell": 3}, "on_each_pair's_order": {"agree": 22, "disagree": 0, "too_close_to_tell": 6}, "mean_difference": -0.00625, "mean_absolute_difference_as_percent_of_the_mean_size": 20.3, "mean_absolute_difference_in_changes_between_members_as_percent_of_their_mean_size": 23.4}, "RPBE against r²SCAN": {"on_each_member's_sign": {"agree": 5, "disagree": 0, "too_close_to_tell": 3}, "on_each_pair's_order": {"agree": 21, "disagree": 1, "too_close_to_tell": 6}, "mean_difference": 0.0275, "mean_absolute_difference_as_percent_of_the_mean_size": 28.3, "mean_absolute_difference_in_changes_between_members_as_percent_of_their_mean_size": 31.9}}}, {"quantity": "activation energy of that mover's dilute flux in the easiest direction less the perfect crystal's, in eV (with the segregation energy counted)", "methods_and_checks": ["r²SCAN forms and saddles in the DFT code, from a learned potential's search, with the other methods as single points on those structures, scaled to their own lattices. They're at 0 K, with one defect in a small periodic cell. Each activation energy counts from the lowest state in its own cell, so an interface that binds the mover can have a higher one than the crystal and still carry more. H, B, C, N and O were made to travel only as interstitials. Guests weren't tried inside the liner or cap. This sort missed its lab check, of activation energies along wires' interfaces. Differences between liners or caps were off by 0.39 eV, or 128% of their measured size. Real liners and caps are often amorphous, and ours are crystals."], "members": [{"member": "coincidence interface of Cu(111) with N-terminated TiN(111)", "r²SCAN": -0.39, "PBEsol": -0.26, "RPBE": -0.59}, {"member": "coincidence interface of Cu(111) with N-terminated WC-type TaN(0001)", "r²SCAN": -0.03, "PBEsol": -0.11, "RPBE": -0.09}, {"member": "coincidence interface of Cu(111) with Ru(0001)", "note": "This cell has three times the area of our usual one for this interface, in which a defect can join its own image, so other movers' values in that one aren't strictly comparable.", "r²SCAN": -0.23, "PBEsol": -0.27, "RPBE": -0.21}, {"member": "coincidence interface of Cu(111) with Si-terminated 3C-SiC(111)", "r²SCAN": -0.38, "PBEsol": -0.32, "RPBE": -0.4}, {"member": "coincidence interface of Cu(111) with Ta-terminated WC-type TaN(0001)", "r²SCAN": -0.84, "PBEsol": -0.9, "RPBE": -0.81}, {"member": "coincidence interface of Cu(111) with Ti-terminated TiN(111)", "note": "For Au as an interstitial, or on a site beside an interstitial Cu atom, at the interface: in this narrow cell its displaced atoms can form a row that closes on its own image, which is no lone defect. Such forms were set aside, with the hops whose proposed paths pass them, though one such form lies 2.30 eV lower in r²SCAN, at the relaxations' settings. ", "r²SCAN": -0.69, "PBEsol": -0.72, "RPBE": -0.62}, {"member": "coincidence interface of Cu(111) with bcc Ta(110)", "note": "For Au in place of Cu, with one Cu vacancy, at the interface: in this narrow cell it can travel through its periodic image, by a closed row of displaced atoms or by leaving a part of itself behind, which is no lone defect's route. Such forms, and the hops whose proposed paths do so, were set aside. ", "r²SCAN": -0.41, "PBEsol": -0.48, "RPBE": -0.42}, {"member": "coincidence interface of Cu(111) with β-Si3N4(0001)", "r²SCAN": -0.41, "PBEsol": -0.43, "RPBE": -0.28}], "agreement": {"margin": 0.05, "all methods": {"on_each_member's_sign": {"agree": 7, "disagree": 0, "too_close_to_tell": 1}, "on_each_pair's_order": {"agree": 19, "disagree": 4, "too_close_to_tell": 5}}, "PBEsol against r²SCAN": {"on_each_member's_sign": {"agree": 7, "disagree": 0, "too_close_to_tell": 1}, "on_each_pair's_order": {"agree": 20, "disagree": 0, "too_close_to_tell": 8}, "mean_difference": -0.0138, "mean_absolute_difference_as_percent_of_the_mean_size": 14.5, "mean_absolute_difference_in_changes_between_members_as_percent_of_their_mean_size": 27.8}, "RPBE against r²SCAN": {"on_each_member's_sign": {"agree": 7, "disagree": 0, "too_close_to_tell": 1}, "on_each_pair's_order": {"agree": 21, "disagree": 0, "too_close_to_tell": 7}, "mean_difference": -0.005, "mean_absolute_difference_as_percent_of_the_mean_size": 16.0, "mean_absolute_difference_in_changes_between_members_as_percent_of_their_mean_size": 38.9}}}]}